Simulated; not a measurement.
{"film": "amorphous In–Ga–Zn oxide (In:Ga:Zn = 1:1:2)", "defect": "one added F", "series": "Added F atoms in amorphous In–Ga–Zn oxide (In:Ga:Zn = 1:1:2), from site to site", "method": "Plane-wave PAW DFT in our DFT code, at the one k-point (¼, ¼, ¼) and at the film's own fixed lattice. r²SCAN found the structures, with the middle of a smooth cutoff at 330 eV in the searches and then at 540 eV. HSE06, DD-PBE0 and HISS are single points at those structures, at 510 eV. DD-PBE0 has 1/ε∞ = 0.28 of exact exchange, by the film's calculated ε∞, and HISS is a double range-separated hybrid. An even number of electrons was relaxed without spin, and then tested for a lower magnetic state in r²SCAN, but not in the hybrids. \"HSE06, relaxed\" is no single point, but has each structure converged again in HSE06. At each charge DFT relaxed starting structures about the site. Where a first round of those gave a form of the wanted sort, with an even number of electrons, a learned potential proposed more. The lowest form of that sort was taken, which needn't be the lowest in the cell. Where hops were searched, it then settled, step by step, into any lower minimum that it reaches with its charge kept, either over less than 0.2 eV or, if that minimum is no hop away, by a way no higher than its lowest hop. The film wasn't annealed about it. Only the ion F⁻ was searched, between the film's atoms or in the place of an O that it pushes out. The first starts lay within about 3.5 Å of the chosen O, and were followed wherever they relaxed to. A hop moves the defect by over 1.5 Å, or changes which anions are bonded to each other. It keeps its charge all the way, and in r²SCAN has a barrier back of at least 0.15 eV. Ways on which the charge leaves for a band weren't aimed at, and don't count. A move of under 2.5 Å counts only if the ion both loses a metal and gains one. Changing places with an O was hardly searched. A hop may only cross the void that it's in, and leaving that can take several times as much, so the lowest doesn't show how mobile it is. A hop's barrier is r²SCAN's highest saddle over the start, with no zero-point energy or correction for images. Where it has several, those within 0.1 eV of that one were tested too, and some lower ones, as where its prefactor is large. Its rate adds the waiting time over any of them that lengthens the wait by a quarter or more in some method. An untested one may still be the slowest. A rate is along that one way, and counts no time in any minimum but the start. A hop's end may fall further. A single hop may be undone, so these aren't the activation energies of diffusion. Climbing-image nudged elastic bands (NEBs) ran towards the likeliest neighbouring minima. A saddle was sought at each hump, and any that converged was relaxed down both sides, until saddles, or NEBs with no hump, joined the two ends, or a few rounds had run. The lowest hops found are given, with each sort of end in turn. Rates are from harmonic transition-state theory with quantum modes and no thermal expansion, times Skodje and Truhlar's tunnelling factor for a parabolic barrier. A prefactor is one saddle's rate divided by exp(−barrier/kT), so it includes the zero-point energy, which the barrier leaves out. Every method's rate has r²SCAN's prefactor, in which any other mode within 15 cm⁻¹ of zero counts as 15. The modes are the whole cell's, at the lower cutoff. Structures and charges are r²SCAN's. A way that was still unjoined after a few rounds of NEBs was dropped, unless those put it under every joined hop, in which case more were run. In, Ga and Zn count as bonded to O, F or N within 2.65, 2.35 and 2.5 Å, and to Cl within 0.35 more. Two anions are bonded within 2.1 Å, or 2.3 with Cl. A metal's count of O leaves out an added O₂. Its bond to O is broken or made if it passes that length by 0.15 Å on both sides.", "film's_making": "The film is modelled by 8 cubic, periodic and stoichiometric cells of 162 atoms, with no surface and no hydrogen of their own. A learned potential cooled each from a melt, at 30 K/ps from 1,900 to 700 K, at no pressure. Most compositions were cooled more slowly, but those like this one then tend to crystallise. r²SCAN relaxed the cells to zero pressure, though a cube keeps a shear stress of about 1 GPa, and aged them: it put a vacancy (neutral, and +2) or a proton at each O, or a hydride beside each metal atom, relaxed, undid that and relaxed again, and kept any form that was over 0.04 eV lower with no O–O or metal–metal bond. A wider search can still find lower ones. A sputtered or ALD film isn't made so, and its structure may differ.", "known_errors": "At 14 sites of seven such defects in two compositions, r²SCAN's search was repeated with about twice the starts and paths. Two, of F and Cl in an O's place, found lower starts and hadn't ended. Of the others' 14 lowest barriers, eight stayed within 0.05 eV, and six fell, by 3 to 23%, so a lower hop is often missed. Converged again in cells four times as large, in r²SCAN at the lower cutoff, 13 barriers moved by 0.06 eV (root mean square; 4% of their mean), and one of them by about 20%. Another, which moves 26 atoms, didn't converge there. At the same structures, 94 r²SCAN barriers, none of them O₂'s, differed in VASP by 0.05 eV (root mean square; 4% of their mean), and the oxide ion's by 9%. Against the RPA at the same structures, 131 barriers of F, Cl, N₂ and the oxide ion differed by 8% in r²SCAN, 4% in HSE06, 5% in DD-PBE0 and 14% in HISS (root mean squares, over their mean of 1.3 eV). These defects' prefactors weren't tested, and nor was the harmonic approximation.", "lab_check": "We know of no measured barrier or rate that is surely this defect's, so these values are unchecked.", "cell": {"atoms": "In18 Ga18 Zn36 O90", "side_Å": 12.81, "film's_density_g/cm³": 5.67}, "site": "cell 1, site 132, an O that was chosen at random, apart from its cell's others", "charges": [{"charge": "−1", "start": {"it_is": "a fluoride ion", "its_anions": [{"atom": "F", "its_metals_(and_how_many_O_each_has)": "Ga at 2.06 Å (4 O), In at 2.15 Å (5 O)", "Bader_charge_e": -0.8}]}, "search": "21 relaxations at neighbouring places, 24 NEBs and 29 saddles, some of which may be the same", "hops": [{"hop": "F moves to another place", "its_move_Å": 2.72, "its_metals": {"kept": "none", "lost": "InGa", "gained": "GaZn"}, "saddles_on_the_way": 4, "film's_change": {"furthest_move": "F by 2.72 Å", "move_over_0.5_Å": "1 F, 5 O and 4 Zn", "bonds_broken": "2 In–O and 5 Zn–O", "bonds_made": "1 Ga–O and 7 Zn–O"}, "saddle": {"its_unstable_mode_moves_most": "F", "its_anions": [{"atom": "F", "its_metals_(and_how_many_O_each_has)": "Zn at 2.05 Å (3 O), Zn at 2.05 Å (4 O)", "Bader_charge_e": -0.8}], "atoms_within_3.5_Å_of_the_moving_F_xyz": "F 0.00 0.00 0.00; Zn 0.55 0.75 -1.83; Zn 0.94 1.57 0.93; O 0.46 2.42 -0.78; O 0.15 -1.82 -2.04; O 2.35 0.42 1.60; In -2.26 -1.50 1.33; O -1.23 -2.77 0.11; O -1.13 0.60 -2.85; O -0.44 -1.05 2.97; O -2.83 1.69 -0.58; Zn -1.38 3.01 -0.75; O -2.68 0.35 2.07; Ga -2.76 0.51 -1.96; O -2.87 -1.21 -1.43; O 0.27 1.98 2.79; Ga 1.58 -2.77 -1.41", "imaginary_wavenumber_cm⁻¹": 48}, "end": {"it_is": "a fluoride ion", "its_anions": [{"atom": "F", "its_metals_(and_how_many_O_each_has)": "Zn at 1.98 Å (3 O), Ga at 2.09 Å (4 O)", "Bader_charge_e": -0.8}]}, "end_over_the_start_eV": {"r²SCAN": 0.03, "HSE06": 0.03, "DD-PBE0": 0.03, "HISS": 0.06, "HSE06, relaxed": 0.03}, "barrier_eV": {"r²SCAN": 0.2, "HSE06": 0.23, "DD-PBE0": 0.23, "HISS": 0.25}, "barrier's_range_across_methods": {"eV": 0.05, "percent_of_their_mean": 24}, "zero-point_change_eV": -0.04, "other_saddles_that_slow_it": [{"over_r²SCAN's_highest_eV": {"r²SCAN": -0.09, "HSE06": -0.12, "DD-PBE0": -0.12, "HISS": -0.14}, "imaginary_wavenumber_cm⁻¹": 69, "zero-point_change_eV": -0.03, "prefactor_THz": {"100 °C": 62.0, "250 °C": 59.0, "400 °C": 57.0}}, {"over_r²SCAN's_highest_eV": {"r²SCAN": -0.17, "HSE06": -0.2, "DD-PBE0": -0.2, "HISS": -0.22}, "imaginary_wavenumber_cm⁻¹": 52, "zero-point_change_eV": -0.01, "prefactor_THz": {"100 °C": 5.6, "250 °C": 5.5, "400 °C": 5.4}}], "rates": {"100 °C": {"prefactor_THz": 190.0, "log10_of_the_rate_per_second": {"r²SCAN": 11.4, "HSE06": 11.1, "DD-PBE0": 11.1, "HISS": 10.8}, "range_in_decades": 0.6}, "250 °C": {"prefactor_THz": 180.0, "log10_of_the_rate_per_second": {"r²SCAN": 12.0, "HSE06": 11.8, "DD-PBE0": 11.8, "HISS": 11.7}, "range_in_decades": 0.3}, "400 °C": {"prefactor_THz": 170.0, "log10_of_the_rate_per_second": {"r²SCAN": 12.2, "HSE06": 12.1, "DD-PBE0": 12.1, "HISS": 12.0}, "range_in_decades": 0.2}}, "notes": ["At the saddle, a run in relaxed HSE06 failed.", "Its rates count the other saddles given too, while the barrier and the prefactor beside them are those of r²SCAN's highest alone. A height over it is from single points at both saddles, as the search left them, with spin tested only at a narrow gap."]}, {"hop": "F moves to another place", "its_move_Å": 2.24, "its_metals": {"kept": "In", "lost": "Ga", "gained": "Ga"}, "saddles_on_the_way": 2, "film's_change": {"furthest_move": "F by 2.24 Å", "move_over_0.5_Å": "1 F, 8 O, 1 In, 2 Ga and 4 Zn", "bonds_broken": "2 In–O, 2 Ga–O and 4 Zn–O", "bonds_made": "1 In–O, 2 Ga–O and 1 Zn–O"}, "saddle": {"its_unstable_mode_moves_most": "O", "its_anions": [{"atom": "F", "its_metals_(and_how_many_O_each_has)": "Ga at 2.12 Å (4 O), In at 2.14 Å (4 O), Ga at 2.14 Å (4 O)", "Bader_charge_e": -0.8}], "moving_O's_metals": "Ga at 1.79 Å (4 O), In at 2.05 Å (4 O)", "atoms_within_3.5_Å_of_the_moving_O_xyz": "O 0.00 0.00 0.00; Ga 0.43 -1.61 0.67; In -1.27 1.19 1.08; Ga 1.89 -0.18 -1.62; F -1.34 1.95 -0.93; O 1.68 -1.85 -0.70; Ga -1.22 0.34 -2.29; O 0.61 0.92 -2.38; O -1.86 -0.43 2.28; O -1.02 -2.83 0.59; O 1.04 -1.67 2.45; O 0.04 1.62 2.73; O -2.16 -1.20 -2.00", "imaginary_wavenumber_cm⁻¹": 102}, "end": {"it_is": "a fluoride ion", "its_anions": [{"atom": "F", "its_metals_(and_how_many_O_each_has)": "Ga at 1.97 Å (4 O), In at 2.08 Å (4 O)", "Bader_charge_e": -0.79}]}, "end_over_the_start_eV": {"r²SCAN": 0.63, "HSE06": 0.64, "DD-PBE0": 0.63, "HISS": 0.62, "HSE06, relaxed": 0.62}, "barrier_eV": {"r²SCAN": 1.02, "HSE06": 1.07, "DD-PBE0": 1.08, "HISS": 1.14, "HSE06, relaxed": 1.07}, "barrier's_range_across_methods": {"eV": 0.11, "percent_of_their_mean": 11}, "zero-point_change_eV": -0.02, "rates": {"100 °C": {"prefactor_THz": 57.0, "log10_of_the_rate_per_second": {"r²SCAN": 0.0, "HSE06": -0.8, "DD-PBE0": -0.9, "HISS": -1.6, "HSE06, relaxed": -0.7}, "range_in_decades": 1.6}, "250 °C": {"prefactor_THz": 56.0, "log10_of_the_rate_per_second": {"r²SCAN": 3.9, "HSE06": 3.4, "DD-PBE0": 3.3, "HISS": 2.8, "HSE06, relaxed": 3.4}, "range_in_decades": 1.1}, "400 °C": {"prefactor_THz": 55.0, "log10_of_the_rate_per_second": {"r²SCAN": 6.1, "HSE06": 5.7, "DD-PBE0": 5.6, "HISS": 5.2, "HSE06, relaxed": 5.7}, "range_in_decades": 0.9}}, "notes": ["Much of the cell rearranges on the way, so its barrier and prefactor may depend strongly on the cell's size."]}], "barriers_of_the_other_hops_that_were_found,_in_r²SCAN_at_the_lower_cutoff_eV": [1.08, 1.44, 1.59, 2.28]}], "note_on_the_runs": "A run of rough relaxations has up to four, with the time of all and the steps of the longest.", "run_times": ["rough r²SCAN relaxations of a search, in our DFT code, 6 runs (163 atoms): 286 to 2,430 s each on 4 vCPUs (AMD EPYC, Intel Xeon).", "rough r²SCAN bands, with their saddles and descents, in our DFT code, 24 runs (163 atoms): 192 to 3,520 s each on 4 vCPUs (AMD EPYC, AMD EPYC 9755, Intel Xeon).", "r²SCAN saddle search and single point, in our DFT code, 2 runs (163 atoms): 178 to 231 s each on 8 vCPUs (AMD EPYC).", "single points in HSE06, DD-PBE0, HISS, with the search for lower states, in our DFT code, 4 runs (163 atoms): 41 to 49 s each on one H100.", "r²SCAN relaxation and single point, in our DFT code, 2 runs (163 atoms): 149 to 186 s each on 8 vCPUs (AMD EPYC).", "HSE06 relaxation and single point, in our DFT code, 2 runs (163 atoms): 23 s each on one H100.", "the whole cell's rough r²SCAN force constants, by finite differences, in our DFT code, 6 runs (163 atoms): 188 to 247 s each on one H100.", "HSE06 saddle search and single point, in our DFT code (163 atoms): 39 s on one H100.", "single points in r²SCAN, HSE06, DD-PBE0, HISS, with the search for lower states, in our DFT code, 4 runs (163 atoms): 42 to 57 s each on one H100."]}